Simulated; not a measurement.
{"property": "local vibrational modes of a defect", "host": "4H-SiC", "formula": "SiC", "defect": "Cl on a site of C paired with P on a site of C", "symbol": "Cl_C–P_C", "charge": "0", "space_group_of_the_host": "P6_3mc", "series": ["Local modes of P on a site of C paired with another defect, in 4H-SiC", "Local modes of Cl_C–P_C in 4H-SiC, by charge", "Local modes of Cl_C–P_C(0) across hosts"], "method": "Every value is calculated by DFT, and not measured, in the plane-wave PAW program VASP 6.6.1, and is in the meta-GGA r²SCAN unless it's under another method's name. The cell has 96 sites, on the lattice of r²SCAN in our DFT code, with one mean-value k-point, a cutoff of 500 eV and the PAW files C_GW_new, Cl_GW, P_GW and Si. Each run began with a rough one in PBEsol. The form and spin that it starts from were the lowest at this charge in HSE06, in a search of many sites, shapes and spins in our DFT code, on an earlier build, in which this charge is stable for some Fermi levels. That leaves out states whose carrier spreads into the host's bands. Such a search misses a lower form in about 4% of cases. r²SCAN relaxed that start, and moved the light atom (P#1) by ±0.02 Å along three axes. The other force constants began as the perfect supercell's in r²SCAN, with guessed springs for new bonds. Those that a local mode needs were then calculated, by further moves along it, until at least 95% of it lay along calculated moves. That analysis is by our own code. To compare methods, the screened hybrid HSE06 and the GGAs PBEsol and RPBE were each set to relax the defect in that cell, and to move it there along the highest of those modes, up to three (only the highest of a degenerate set), allowing for a small change in their shape. All keep that one lattice. Each method's own would change its values. There is no dispersion term, spin–orbit coupling, temperature or zero-point expansion of the lattice.", "lab_check": "For modes of heavier atoms, r²SCAN passed a check against 45 measured lines in semiconductors, with none in an oxide. It found no mode for one. Its harmonic values of the rest were 2.0% off on average and 9% at worst, and its changes between defects in one host were 8% off, with the right sign in 269 of the 270 that were over 3%. HSE06 was about 2% off, and PBEsol and RPBE 3 to 4% too low. Over both H and heavier atoms, 45 isotope shifts were 4.6% off. Most of the measured lines were read in abstracts, reviews and tables, and no mode in a gap of the host's bands was among them.", "known_error": "In 95 defects in oxides, nitrides and other crystals with wide gaps, a cell of about twice this size changed local modes by 0.5% on average and 2.6% at most, but for one that relaxed otherwise. A 2×2×2 k-mesh changed those of about 120 defects by 0.2% on average and 3% at most. Harder PAW files at 950 eV changed 115 defects' modes by 0.5% on average and 7% at most. Moving every atom changed three defects' by at most 0.2%. A mode near a band's edge can count as local in one cell and not in another, and one can be missed if it's weakly localised, above all in a gap, or if it lies mostly on a displaced neighbour. Under 1,000 cm⁻¹ HSE06's values, which come from its forces, are now and then rough. ", "definitions": "A local mode here lies outside the perfect crystal's phonon bands (over 1% above their top, or in a gap and 2.5% clear of them), and has at least 30% of its kinetic energy on the light atoms and their neighbours. The defect's other atoms may have modes of their own, which are given apart, and only where they were calculated and lie over 2% above the bands. The point group is that of the atoms within about 3 Å of the defect, to 0.05 Å. Modes that it makes degenerate are given as one, at their mean, since the cell's shape and its k-points can split them, and can lower the point group too. Wavenumbers are harmonic unless they're called anharmonic, and are for each element's commonest isotope. Whether a mode shows in infrared absorption or Raman scattering isn't calculated. A light atom's force constants and own wavenumbers are with every other atom held, along its three principal axes, and aren't lines of a spectrum. Its quartiles are those of the wavenumbers among which its kinetic energy along that axis is shared once all atoms move. Inside the host's bands these are rough, since they rest mostly on the perfect crystal's force constants, and are no sharp lines. A small v is a vacancy.", "structure_in_r²SCAN": {"shape": "One Cl lies on a 4-fold site of C, with 4 Si at 2.19 to 2.68 Å. One P lies on a 4-fold site of C, with 4 Si at 2.09 to 2.15 Å. Those two atoms are 3.10 Å apart. Of the host's other atoms, these have drawn together: Si–Si from 3.08 to 2.53 Å, Si–Si from 3.08 to 2.51 Å, Si–Si from 3.08 to 2.53 Å, Si–Si from 3.08 to 2.43 Å and Si–Si from 3.08 to 2.43 Å.", "point_group": "Cs", "atoms_Å": {"P#1": "0.000 0.000 0.000", "Si#2": "1.802 1.051 -0.180", "Si#3": "0.052 -2.006 0.671", "Si#4": "-1.711 1.059 0.669", "Si#5": "0.083 0.061 -2.144", "Si#6": "-0.529 -0.301 3.340", "Cl#7": "1.598 0.928 2.493", "C#8": "3.266 -0.008 -0.061", "C#9": "1.624 2.848 -0.063"}, "largest_force_left_eV/Å": 0.003}, "electrons_in_r²SCAN": {"net_spin_μB": 0, "least_gap_within_one_spin_at_the_k_point_eV": 1.1, "energies_of_other_net_spins_above_it_unrelaxed_eV": {"2 μB": 0.89}}, "top_of_the_host's_phonon_bands_in_r²SCAN": "956 cm⁻¹, from the force constants of a perfect cell of 160 sites. Those lack the long-range field of the longest longitudinal optical waves, which may lie higher, or in a gap. Without that field a gap among the optical bands can also close, and a mode in it then isn't listed.", "local_modes": [{"r²SCAN_wavenumber_cm⁻¹": 678, "degeneracy": 1, "lies": "in the gap between the host's phonon bands, from 627 to 740 cm⁻¹", "motion": "It mainly stretches Si#2–P#1.", "shares_of_its_kinetic_energy": {"P#1": 0.23, "C#9": 0.2, "Si#2": 0.18, "C#8": 0.11, "Si#5": 0.02, "Si#3": 0.02}, "moves_for_a_longest_of_1": {"P#1": "-0.51 -0.32 0.29", "Si#2": "0.53 0.33 0.03", "Si#3": "0.00 0.20 -0.07", "Si#4": "0.15 -0.08 -0.05", "Si#5": "-0.01 -0.01 -0.22", "C#8": "-0.14 0.06 0.75", "C#9": "-0.05 -0.21 0.98"}, "changes_of_bonds_with_those_moves": {"P#1–Si#2": 1.24, "P#1–Si#3": -0.59, "P#1–Si#4": -0.52, "P#1–Si#5": 0.54}, "direction_of_P#1's_move": "64° from the c axis", "by_method_cm⁻¹": {"r²SCAN": 678, "HSE06": 682, "PBEsol": 671, "RPBE": 674}, "methods'_range_as_%_of_their_mean": 1.6}, {"r²SCAN_wavenumber_cm⁻¹": 664, "degeneracy": 1, "lies": "in the gap between the host's phonon bands, from 627 to 740 cm⁻¹", "shares_of_its_kinetic_energy": {"P#1": 0.26, "C#9": 0.19, "C#8": 0.14, "Si#2": 0.07, "Si#3": 0.07, "Si#4": 0.02}, "moves_for_a_longest_of_1": {"P#1": "-0.49 -0.43 0.32", "Si#2": "0.35 0.18 -0.09", "Si#3": "0.02 0.37 -0.13", "Si#4": "0.19 -0.08 -0.09", "Si#5": "0.02 0.03 -0.18", "C#8": "0.49 -0.24 -0.65", "C#9": "0.04 0.60 -0.80"}, "changes_of_bonds_with_those_moves": {"P#1–Si#2": 1.07, "P#1–Si#3": -0.89, "P#1–Si#4": -0.5, "P#1–Si#5": 0.53}, "direction_of_P#1's_move": "64° from the c axis", "by_method_cm⁻¹": {"r²SCAN": 664, "HSE06": 667, "PBEsol": 647, "RPBE": 653}, "methods'_range_as_%_of_their_mean": 3.1}, {"r²SCAN_wavenumber_cm⁻¹": 649, "degeneracy": 1, "lies": "in the gap between the host's phonon bands, from 627 to 740 cm⁻¹", "shares_of_its_kinetic_energy": {"P#1": 0.45, "Si#4": 0.24, "Si#3": 0.2}, "moves_for_a_longest_of_1": {"P#1": "0.59 -0.81 -0.04", "Si#2": "-0.10 0.01 0.02", "Si#3": "-0.03 0.66 -0.23", "Si#4": "-0.61 0.38 0.25", "Si#5": "-0.04 0.03 0.04", "C#8": "-0.02 0.11 0.02", "C#9": "-0.09 -0.08 0.13"}, "changes_of_bonds_with_those_moves": {"P#1–Si#2": -0.19, "P#1–Si#3": -1.47, "P#1–Si#4": 1.65}, "direction_of_P#1's_move": "87° from the c axis", "by_method_cm⁻¹": {"r²SCAN": 649, "HSE06": 651, "PBEsol": 633, "RPBE": 641}, "methods'_range_as_%_of_their_mean": 2.8}], "light_atoms_in_r²SCAN": [{"atom": "P#1", "neighbours_Å": {"Si#2": 2.094, "Si#3": 2.116, "Si#4": 2.12, "Si#5": 2.146}, "principal_axes": [{"axis": "-0.72 -0.50 0.49", "force_constant_eV/Å²": 31.9, "own_wavenumber_cm⁻¹": 530, "quartiles_cm⁻¹": [240, 660, 680]}, {"axis": "-0.55 0.83 0.03", "force_constant_eV/Å²": 28.6, "own_wavenumber_cm⁻¹": 501, "quartiles_cm⁻¹": [230, 520, 650]}, {"axis": "-0.42 -0.25 -0.87", "force_constant_eV/Å²": 20.3, "own_wavenumber_cm⁻¹": 422, "quartiles_cm⁻¹": [230, 310, 570]}]}], "bonds_by_method_Å": {"mean from P#1 to Si#2, Si#3, Si#4 and Si#5": {"r²SCAN": 2.119, "HSE06": 2.122, "PBEsol": 2.126, "RPBE": 2.125}}, "host_crystal": {"primitive_cell_Å": ["3.0779 0.0000 0.0000", "-1.5390 2.6655 0.0000", "0.0000 0.0000 10.0772"], "supercell_matrices": {"96 sites": [[4, 2, 0], [-2, 2, 0], [1, 2, 1]]}}, "run_times": ["r²SCAN relaxation, force constants and local modes, in VASP, in the small cell (96 atoms): 1,794 s on 16 vCPUs (AMD EPYC).", "HSE06 relaxation and displacements, in VASP, in the small cell (96 atoms): 1,155 s on 32 vCPUs (AMD EPYC).", "PBEsol relaxation and displacements, in VASP, in the small cell (96 atoms): 430 s on 16 vCPUs (Intel Xeon).", "RPBE relaxation and displacements, in VASP, in the small cell (96 atoms): 228 s on 16 vCPUs (AMD EPYC).", "r²SCAN single point at another spin, in VASP, in the small cell (96 atoms): 115 s on 16 vCPUs (AMD EPYC)."]}